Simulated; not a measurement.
{"capacitor": "A film of polar (Pca2₁) Hf₀.₅Zr₀.₅O₂ (111), 6 cation planes thick, at the polar bulk's lattice, between Ru(0001) electrodes, polarised upwards, with one O vacancy just under cation plane 2 (by its place in the cubic fluorite), on a site that is threefold in the bulk", "model": "It's a periodic stack at 0 K, which starts as one domain with abrupt, coherent interfaces, though the search may move their outermost anions. One slab of the electrode joins the film's top to the next image's bottom, which shorts the capacitor. The cell's area is 45.3 Å², each plane has 4 of the film's cations, and the electrodes are strained onto it. The alloy is one ordered arrangement, with the same composition in every layer, so its gap can differ from a random alloy's. Unless a change is named, the film starts stoichiometric, with each face ending in a whole plane of O, one for each outermost cation. Its polar axis is at about 55° to its normal. Polarisation is counted from the cubic fluorite's, with every O kept between its two planes of cations.", "method": "Plane-wave PAW DFT in VASP 6.6.1 at 520 eV, with 4 irreducible k-points, Gaussian smearing of 0.15 eV and no spin. For each face the learned potential PET-MAD proposed structures, from a basin-hopping search of the registry and the outermost atoms' places, at one orientation of the electrode. Where it found several low ones, they were ranked by three DFT steps each, in a film of 4 cation planes whose middle was held as in the bulk. The whole stack's atoms and its third cell vector were then relaxed in r²SCAN+rVV10, with PET-MAD proposing the steps. Every other method is a single point on that structure. In that relaxed stack PET-MAD tried 2 anions to take. After three DFT steps its best starts had 0.00 eV, 0.79 eV (from the unrelaxed site), 0.00 eV and 0.61 eV over the one that was relaxed in r²SCAN+rVV10, as a neutral cell. The defect repeats every 45 Å² (2.2×10¹⁴ cm⁻²), with its nearest image 7.1 Å away. A defect can trade electrons with the electrodes, and a charged one is then a sheet of charge, which can cost more than a dilute one would. The O goes to O₂ at 0 K, with no zero-point energy or correction of the molecule's binding. Where atoms took each other's sites, the defect is given where it ended. The emptied site is carried with the cation planes beside it. The bands' shifts are those of the electrostatic potential at the cations. A barrier is the distance from the Fermi level to the film's band edge, extrapolated to its outermost cations along the straight line of the electrostatic potential at its middle's atoms, whose slope is the field. In a polar (001) fluorite that line is fitted with a tail from each face, which falls to 31% a plane, so its field is the one that the middle would have without the faces' distortions. r²SCAN+rVV10's edges are those of a crystal that repeats the film's middle, on a Γ-centred mesh and without spin–orbit coupling. A layer's offset is null where it lacks a fifth or more of the bulk's anions.", "known_errors": "These energies have no measured values to be checked against. Faces of nearly the same energy can have very different barriers, and the search can miss a lower one. Between HfO₂, Hf₀.₅Zr₀.₅O₂ and ZrO₂ on one electrode, beyond the usual shift between those films, 30% of the barriers differed by over 0.25 eV (14% of their mean), and the worst by 2.5 eV, which can reverse the change on switching. So such a difference may come from the face that was found, and not from the film or electrode.", "numerical_checks": "The relaxation took 6 DFT points, and left a largest force of 0.015 eV/Å. A single point with spin ended with no moment over 0.05 µB.", "doubts": ["Some of these results are doubtful; see the notes after them."], "the_film's_bulk": {"lattice": "stress-free", "atoms_in_its_cell": 12, "that_cell's_r²SCAN+rVV10_edges_A": [5.245, 5.035, 5.057], "angles_deg": [90.0, 90.0, 90.0], "gaps_eV": {"r²SCAN+rVV10": 4.59, "PBEsol": 4.03, "LDA": 3.97, "RPBE": 4.14, "TASK": 5.33, "HSE06": 5.75}, "the_polar_phase's_r²SCAN+rVV10_polarisation_across_the_film_uC_per_cm2": 31.9, "its_PBEsol_optical_permittivity": 5.31}, "the_electrodes": {"crystal": "hcp Ru", "face": "Ru(0001)", "r²SCAN+rVV10_bulk_a_b_c_A": [2.699, 2.699, 4.255], "principal_strains_to_fit_the_film_percent": [2.6, -0.1], "atomic_planes": 6, "atoms_in_its_first_plane": {"Ru": 7}}, "energy_to_make_it_eV": {"r²SCAN+rVV10": 5.25, "PBEsol": 4.78, "LDA": 5.22, "RPBE": 4.31, "the_methods_agree_in_sign": "yes", "PBEsol_on_a_finer_k-mesh": 4.75}, "without_the_defect": {"outcome": "It stays polar, with 109% of the bulk's polarisation across its middle.", "r²SCAN+rVV10_barriers_at_the_bottom_and_top_eV": {"for_electrons": [1.82, 2.02], "for_holes": [2.77, 2.56]}, "r²SCAN+rVV10_upward_field_MV_per_cm": 1.4}, "r²SCAN+rVV10_surroundings": {"the_emptied_site": {"height_above_the_bottom_cation_plane_A": 1.74, "its_nearest_atoms_before_A": "Hf 1.99; Hf 2.14; Zr 2.16; O 2.51; O 2.73; O 2.77; O 2.79; O 2.80", "and_after_A": "O 1.59; O 1.64; Hf 2.12; Zr 2.27; O 2.30; Hf 2.31; O 2.69; O 2.70"}, "electrons_that_the_electrode's_own_atoms_gain_at_the_bottom_and_top_by_Bader": [0.88, 0.02], "cation_planes_from_the_bottom": {"height_A": [0.0, 2.96, 5.91, 8.87, 11.82, 14.75], "cations'_offset_above_their_layer's_anions_A": [-0.17, 0.14, 0.16, 0.18, 0.18, 0.23], "that_offset_in_the_bulk_A": [0.17, 0.17, 0.17, 0.17, 0.17, 0.17], "states_at_the_Fermi_level_per_eV_and_cation": [0.16, 0.007, 0.00025, 0.00038, 0.0071, 0.14], "cations'_mean_Bader_charge_e": [2.51, 2.66, 2.67, 2.67, 2.67, 2.52], "that_offset_without_the_defect_A": [0.16, 0.19, 0.18, 0.18, 0.18, 0.23], "the_defect's_shift_of_the_bands_against_the_Fermi_level_eV": [-0.11, -0.04, -0.09, -0.03, -0.01, 0.0]}}, "r²SCAN+rVV10_structure": {"formula": "O47Hf12Zr12Ru42", "cell_A": [[-3.486, 6.227, 0.0], [-7.27, 0.0, 0.0], [2.16, 1.618, 30.763]], "only_these_atoms_are_printed": "those within 4.5 Å of the defect", "the_emptied_site_x_y_z_A": [-7.52, 0.54, 1.74], "atoms_x_y_z_A": "O -5.41 1.78 -1.01; O -1.36 1.49 -0.75; O -3.03 4.25 -0.59; Hf -6.82 0.25 -0.24; Zr -3.02 0.12 0.00; Zr -4.82 3.44 0.10; Hf -8.54 3.33 0.14; O -6.73 4.27 0.27; O -3.33 2.06 0.71; O -8.68 5.78 0.80; O -4.63 5.69 0.88; O -7.01 1.89 1.06; O -8.89 3.42 2.19; O -4.74 3.51 2.23; O -3.12 0.16 2.31; Hf -3.26 2.13 2.83; Zr -8.45 5.41 2.96; Zr -6.88 2.32 2.99; Hf -5.00 5.37 3.07; O -5.25 1.19 3.08; O -6.76 4.27 3.57; O -1.27 1.27 3.66; O -3.05 5.12 3.75; O -5.13 5.44 5.19; O -6.56 2.30 5.20; Zr -1.18 1.29 5.93"}, "notes_on_the_results": {"doubts": ["The polar offset reversed at cation plane 1, so the energy includes that change in the film itself.", "Atoms near the defect ended up to 1.5 Å from their sites, so the energy includes their moving, and it may be spread over several sites.", "At one face or both, the electrode's atoms moved by a median of up to 0.5 Å against the film, so the energy includes its sliding or rearranging."]}, "run_times": ["r²SCAN+rVV10 relaxation of the film's bulk crystal in VASP (12 atoms): 830 s on 32 vCPUs (AMD EPYC).", "r²SCAN+rVV10, PBEsol, LDA, RPBE, TASK band edges of the film's bulk crystal in VASP (12 atoms): 117 s on 32 vCPUs (AMD EPYC).", "HSE06 band edges of the film's bulk crystal in VASP (12 atoms): 3,415 s on 32 vCPUs (AMD EPYC).", "r²SCAN+rVV10 Berry phases and PBEsol optical permittivity of the film's bulk crystal in VASP (12 atoms): 938 s on 32 vCPUs (AMD EPYC).", "r²SCAN+rVV10 relaxation of an electrode's bulk crystal in VASP (2 atoms): 217 s on 16 vCPUs (AMD EPYC).", "r²SCAN+rVV10 relaxation and single points of a molecule in VASP (2 atoms): 313 s on 16 vCPUs (AMD EPYC).", "search for an interface's structure with the learned potential PET-MAD, 2 runs (78 atoms): 348 to 415 s each on 32 vCPUs (AMD EPYC).", "first relaxation of a capacitor with the learned potential PET-MAD, 5 runs (90 to 114 atoms): 17 to 27 s each on 8 vCPUs (AMD EPYC, Intel Xeon).", "r²SCAN+rVV10 relaxation of a capacitor in VASP, with steps from PET-MAD, 10 runs (90 to 114 atoms): 1,007 to 4,467 s each on 32 vCPUs (AMD EPYC, Intel Xeon).", "search for a defect's site with the learned potential PET-MAD, 2 runs (114 atoms): 174 to 299 s each on 32 vCPUs (AMD EPYC).", "r²SCAN+rVV10 single point of a capacitor in VASP, with Bader charges by critic2, 2 runs (113 to 114 atoms): 701 to 818 s each on 32 vCPUs (AMD EPYC, Intel Xeon).", "PBEsol, LDA, RPBE single points of a capacitor in VASP, 2 runs (113 to 114 atoms): 815 to 1,057 s each on 32 vCPUs (AMD EPYC).", "PBEsol single point of a capacitor in VASP, 2 runs (113 to 114 atoms): 893 to 1,480 s each on 32 vCPUs (AMD EPYC).", "r²SCAN+rVV10 single point of a capacitor with spin in VASP, 2 runs (113 to 114 atoms): 1,820 s each on 32 vCPUs (AMD EPYC, Intel Xeon).", "TASK single point of a capacitor in VASP (114 atoms): 727 s on 32 vCPUs (Intel Xeon).", "r²SCAN+rVV10 band edges and Berry phase of a crystal that repeats the film's middle in VASP (12 atoms): 73 s on 32 vCPUs (AMD EPYC)."]}